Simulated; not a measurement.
{"material": "amorphous Al₆₅Si₃₅ oxynitride with 24% N", "family": "silicate, aluminate and oxynitride glasses", "design": {"Al": 65, "Mg": 0, "Sr": 0, "La": 0, "Y": 0, "Sc": 0, "Ta": 0, "Ti": 0, "nitrogen": 24}, "nominal_atomic_percent": {"Al": 26.05, "Si": 14.03, "O": 45.55, "N": 14.38}, "method": "One small cell of this glass, which a learned potential quenched from the melt. r²SCAN in the DFT code relaxed the atoms without spin, in a cell whose volume the potential had set, and HSE06 was run on the result. A gap lies between a cell's highest filled and lowest empty levels at Γ, so tail and defect states count. The formation energy is from the elements' crystals and O₂ and N₂ molecules, with no correction. The quench is many orders of magnitude faster than any real melt's, and the glass has no hydrogen or pores, so a deposited film may be denser or lighter. This composition may crystallise, unmix or lose nitrogen when it is really melted.", "check_against_measurements": "None of these values has been checked against measurements.", "atoms_in_the_cell": {"Al": 21, "N": 11, "O": 37, "Si": 11}, "shows_crystalline_order": false, "formation_energy_ev_per_atom": -2.535, "r2scan_gap_ev": 2.97, "hse06_gap_ev": 3.907, "relaxation": {"converged": true, "steps": 6, "energy_change_ev": -0.082, "largest_force_left_ev_per_angstrom": 0.014}, "structure_from_the_learned_potential": {"cubic_cell_side_angstrom": 9.825, "positions_angstrom": {"Al": [[3.811, 1.439, 7.627], [3.026, 1.682, 2.914], [7.251, 5.278, 8.003], [5.138, 6.048, 4.779], [8.398, 1.264, 9.218], [0.18, 7.111, 1.247], [8.625, 8.997, 7.07], [5.923, 7.814, 6.693], [7.345, 7.609, 2.908], [0.774, 9.808, 4.934], [0.793, 1.492, 7.653], [1.868, 2.928, 0.068], [7.158, 3.403, 4.049], [2.404, 2.691, 5.256], [1.219, 7.928, 6.668], [8.445, 6.139, 5.67], [4.169, 8.077, 9.53], [9.034, 5.092, 3.151], [2.291, 4.878, 2.687], [9.174, 3.486, 6.529], [3.605, 9.071, 5.345]], "N": [[4.052, 5.307, 6.07], [7.211, 2.07, 0.491], [7.063, 9.253, 6.169], [4.301, 6.428, 0.733], [1.799, 6.382, 7.52], [0.703, 5.684, 2.34], [4.776, 1.386, 1.963], [7.73, 4.042, 2.457], [3.965, 2.561, 6.201], [0.511, 9.723, 6.832], [8.987, 5.131, 7.276]], "O": [[9.321, 7.502, 6.376], [3.55, 5.983, 3.312], [7.979, 7.665, 1.228], [6.699, 6.343, 5.947], [1.952, 8.402, 5.08], [0.339, 0.93, 9.542], [8.112, 9.326, 8.846], [3.595, 9.696, 6.941], [5.379, 3.744, 0.748], [2.315, 1.972, 8.472], [2.639, 3.377, 3.597], [0.756, 8.764, 1.501], [0.958, 2.801, 6.266], [0.858, 4.142, 9.125], [7.158, 1.766, 4.573], [4.801, 7.802, 5.248], [6.231, 4.014, 7.26], [2.012, 1.497, 1.383], [5.783, 8.723, 0.138], [4.154, 0.409, 4.112], [4.89, 1.541, 8.967], [2.758, 9.148, 9.697], [0.011, 6.712, 9.403], [4.406, 7.289, 7.896], [3.756, 4.747, 8.595], [8.855, 2.129, 7.711], [1.828, 1.218, 4.285], [7.009, 7.114, 8.325], [5.711, 4.191, 4.645], [4.285, 8.493, 2.297], [2.897, 4.052, 1.101], [8.43, 6.64, 3.884], [6.625, 9.292, 3.314], [8.991, 9.703, 4.249], [5.896, 6.614, 3.085], [7.534, 4.856, 9.666], [8.646, 4.236, 4.882]], "Si": [[5.499, 1.927, 0.536], [4.459, 6.888, 2.325], [0.484, 5.555, 8.368], [4.152, 4.817, 0.316], [7.208, 3.746, 0.918], [5.073, 9.82, 2.839], [7.226, 8.131, 9.609], [4.984, 3.886, 6.185], [7.464, 0.206, 4.73], [3.443, 5.946, 7.461], [1.5, 0.053, 0.608]]}}, "structure_relaxed_by_dft": {"cubic_cell_side_angstrom": 9.825, "positions_angstrom": {"Al": [[3.833, 1.432, 7.61], [3.021, 1.675, 2.929], [7.249, 5.265, 8.01], [5.122, 6.035, 4.767], [8.406, 1.263, 9.221], [0.223, 7.104, 1.272], [8.618, 8.998, 7.054], [5.903, 7.824, 6.659], [7.356, 7.632, 2.921], [0.757, 9.798, 4.934], [0.784, 1.494, 7.651], [1.902, 2.939, 0.04], [7.154, 3.401, 4.053], [2.403, 2.693, 5.27], [1.203, 7.921, 6.672], [8.429, 6.137, 5.684], [4.166, 8.082, 9.501], [9.03, 5.09, 3.156], [2.306, 4.865, 2.69], [9.171, 3.494, 6.547], [3.583, 9.068, 5.342]], "N": [[4.032, 5.304, 6.055], [7.22, 2.076, 0.489], [7.039, 9.251, 6.172], [4.298, 6.435, 0.711], [1.803, 6.39, 7.54], [0.713, 5.655, 2.354], [4.777, 1.381, 1.959], [7.722, 4.048, 2.461], [3.97, 2.554, 6.195], [0.504, 9.724, 6.829], [8.987, 5.141, 7.292]], "O": [[9.313, 7.512, 6.348], [3.586, 5.968, 3.291], [7.966, 7.682, 1.231], [6.681, 6.343, 5.947], [1.937, 8.404, 5.088], [0.342, 0.915, 9.537], [8.109, 9.327, 8.84], [3.634, 9.678, 6.941], [5.397, 3.743, 0.744], [2.315, 1.967, 8.452], [2.648, 3.374, 3.605], [0.776, 8.766, 1.527], [0.946, 2.812, 6.265], [0.874, 4.148, 9.141], [7.176, 1.774, 4.607], [4.776, 7.798, 5.224], [6.221, 4.014, 7.266], [2.014, 1.494, 1.381], [5.773, 8.75, 0.096], [4.11, 0.41, 4.089], [4.882, 1.572, 8.972], [2.745, 9.129, 9.704], [0.037, 6.712, 9.435], [4.416, 7.28, 7.879], [3.761, 4.746, 8.585], [8.858, 2.139, 7.727], [1.812, 1.22, 4.3], [7.026, 7.098, 8.341], [5.708, 4.192, 4.649], [4.284, 8.484, 2.298], [2.916, 4.053, 1.093], [8.438, 6.65, 3.883], [6.602, 9.296, 3.341], [8.974, 9.686, 4.251], [5.914, 6.622, 3.073], [7.553, 4.851, 9.671], [8.629, 4.253, 4.897]], "Si": [[5.512, 1.924, 0.535], [4.483, 6.882, 2.303], [0.488, 5.559, 8.388], [4.161, 4.818, 0.301], [7.209, 3.755, 0.921], [5.057, 9.816, 2.842], [7.222, 8.133, 9.601], [4.977, 3.885, 6.186], [7.46, 0.205, 4.742], [3.44, 5.946, 7.455], [1.502, 0.051, 0.609]]}}, "run_times": ["a learned potential's quench at 7 K/ps in LAMMPS, 4 melts to a run, 4 runs (397 to 402 atoms): 3,487 to 3,598 s each on 4 vCPUs (Intel Xeon).", "a learned potential's quench of 6 small cells in LAMMPS (80 atoms): 215 s on 4 vCPUs (Intel Xeon).", "r²SCAN relaxation, 6 runs (80 to 82 atoms): 14 to 63 s each on 16 vCPUs (AMD EPYC, Intel Xeon).", "r²SCAN single point, 6 runs (80 to 82 atoms): 5 to 13 s each on 16 vCPUs (AMD EPYC).", "HSE06 single point, 6 runs (80 to 82 atoms): 12 to 33 s each on 16 vCPUs (AMD EPYC)."]}